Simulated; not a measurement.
{"formula": "Tl2U3O8(TeO3)2", "space_group": "P-1", "property": "orbital make-up of the electronic states", "method": {"name": "r²SCAN, with Löwdin's projections of the states", "program": "our DFT code", "known_error": "In our tests on 61 crystals, our DFT code and VASP agreed within 0.05 eV on a centre and 1 point on a share nine times in ten, but another choice of orbitals often changes a share by 10 to 60% of itself, and typically moves a centre by 0.1 eV, or by 0.3 for an early metal's d and 0.7 for a metal's p."}, "notes": ["Our DFT code projects the states on free atoms' orbitals, made orthogonal by Löwdin's method, and our own script averages over energy, so counts and shares are approximate.", "A shell's centre is the mean energy of the middle 80% of its filled states, over all its element's atoms, and its marks are the means around their 10% and 90% points. Its count includes its share of the bonds, so a formally empty shell has one too.", "What a shell has below the lowest energy that is counted, as in the 2s bands of N, O and F, is left out, so its count can be short.", "Energies are from the valence-band top, and states are counted down to −12 eV, or −17 for Tl 6s and Te 5s. A shell may have gaps between its marks, so its centre is a mean and needn't be a level. Weight in a distant band can pull a mark far out, and the centre too.", "In reality the 5f states of U are much changed by spin–orbit coupling and by correlation, which are left out, so their figures are only a rough guide.", "The shares of the highest filled and the lowest empty state are means over any states that are degenerate with them. Those within 0.3 eV can differ, since a flatter band nearby can outweigh that state.", "The rest of the states lies in shells that aren't named, such as most elements' outer s, or in no orbital, as between the atoms. Most metals' empty p shells aren't projected on, so their neighbours' counts and shares take in part of that weight.", "The d shell of U is wide enough to take in part of the neighbours' states, so its weight in the filled states can be too high.", "These states are calculated without spin–orbit coupling, which would split Te 5p and Tl 6p.", "The remaining notes are on the crystal's structure and ground state.", "Where empty 5f levels set the gap, that in r²SCAN can be far narrower than a hybrid functional's, and we haven't tested it against measurement.", "With spin–orbit coupling a gap in r²SCAN is usually too narrow, so it needn't be nearer the real one than the gap without."], "structure": {"cell": {"a": 7.004, "b": 7.154, "c": 8.122, "alpha": 105.92, "beta": 101.57, "gamma": 99}, "sites": [["Tl", "2i", 0.2963, 0.6136, 0.1654], ["U", "1a", 0, 0, 0], ["U", "2i", 0.3978, 0.8296, 0.7634], ["Te", "2i", 0.1601, 0.318, 0.4843], ["O", "2i", 0.0398, 0.2183, 0.9255], ["O", "2i", 0.0361, 0.7951, 0.7338], ["O", "2i", 0.1961, 0.5854, 0.4877], ["O", "2i", 0.3191, 0.9888, 0.0261], ["O", "2i", 0.3605, 0.2567, 0.372], ["O", "2i", 0.3816, 0.0352, 0.6753], ["O", "2i", 0.3977, 0.6093, 0.8383]], "relaxed_in": "r²SCAN", "starting_structure": "a guess, made by putting other elements into another crystal's structure, and relaxing or resizing it with learned potentials"}, "values": {"filled_shells": {"Tl 6s": {"electrons_per_atom": 1.9, "centre_eV": -2.35, "lower_mark_eV": -4.6, "upper_mark_eV": -0.4}, "Tl 6p": {"electrons_per_atom": 0.4, "centre_eV": -2.69, "lower_mark_eV": -4.4, "upper_mark_eV": -1.1}, "U 6d": {"electrons_per_atom": 1.7, "centre_eV": -3.45, "lower_mark_eV": -5.0, "upper_mark_eV": -2.1}, "U 5f": {"electrons_per_atom": 2.5, "centre_eV": -1.86, "lower_mark_eV": -3.3, "upper_mark_eV": -0.5}, "Te 5s": {"electrons_per_atom": 1.3, "centre_eV": -8.13, "lower_mark_eV": -9.7, "upper_mark_eV": -1.4}, "Te 5p": {"electrons_per_atom": 1.9, "centre_eV": -4.16, "lower_mark_eV": -5.4, "upper_mark_eV": -1.4}, "O 2p": {"electrons_per_atom": 4.6, "centre_eV": -2.42, "lower_mark_eV": -4.6, "upper_mark_eV": -0.7}}, "shares_within_0.3_eV_of_the_valence_band_top_percent": {"O 2p": 63, "U 5f": 21, "Tl 6s": 7, "Te 5p": 1, "the rest": 8}, "shares_within_0.3_eV_of_the_conduction_band_bottom_percent": {"U 5f": 96, "O 2p": 2, "Te 5p": 1, "the rest": 1}, "shares_of_the_highest_filled_state_percent": {"O 2p": 58, "U 5f": 24, "Tl 6s": 8, "the rest": 8}, "shares_of_the_lowest_empty_state_percent": {"U 5f": 99}}, "ground_state": {"method": "r²SCAN", "program": "our DFT code", "energy_above_hull_meV_per_atom": 0, "magnetic_order": "none"}, "run_times": {"this_property": ["Our DFT code, r²SCAN single point with density of states (21 atoms, 4×4×4 k-mesh, 648-point k-mesh for the density of states): 2.5 min on 16 vCPUs (Intel Xeon)."]}}